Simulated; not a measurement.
{"formula": "Mg3Zn2In", "space_group": "Cmmm", "property": "Bader charges", "method": {"name": "r²SCAN, with Bader's analysis of the density", "program": "our DFT code", "known_error": "In our tests on over 100 crystals, our DFT code's and VASP's mean charges of an element differed by 0.01 e in the median, and by about 0.3 e at most, in perchlorates, where our DFT code's match a calculation with all the electrons."}, "notes": ["A Bader charge is not an oxidation state: in a salt it's usually smaller, and in an alloy it also counts how the atoms share the space.", "Our own script averages the atoms' charges, and gives any maximum of the density on a bond between two like atoms of a non-metal or metalloid to those atoms.", "Electrons between the atoms, as in an electride, count as an atom's unless the density has a maximum there."], "values": {"mean_charges_e": {"Mg": 1.52, "Zn": -1.52, "In": -1.52}, "mean_basin_volumes_Å3": {"Mg": 6.9, "Zn": 30.0, "In": 34.9}}, "structure": {"cell": {"a": 4.82, "b": 14.375, "c": 3.334}, "sites": [["Mg", "2a", 0, 0, 0], ["Mg", "4i", 0, 0.3224, 0], ["Zn", "4j", 0, 0.1631, 0.5], ["In", "2c", 0.5, 0, 0.5]], "relaxed_in": "r²SCAN", "starting_structure": "a guess, made by putting other elements into a known structure and scaling its cell"}, "ground_state": {"method": "r²SCAN", "program": "our DFT code", "energy_above_hull_meV_per_atom": 90, "magnetic_order": "none"}, "run_times": {"this_property": ["Our DFT code, r²SCAN single point with Bader charges (6 atoms, 780 k-points): 18 s on 4 vCPUs (Intel Xeon)."]}}